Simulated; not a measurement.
{"formula": "Ba2Sn(OH)8", "space_group": "P2_1/c", "property": "Bader charges", "method": {"name": "r²SCAN, with Bader's analysis of the density", "program": "our DFT code", "known_error": "In our tests on over 100 crystals, our DFT code's and VASP's mean charges of an element differed by 0.01 e in the median, and by about 0.3 e at most, in perchlorates, where our DFT code's match a calculation with all the electrons."}, "notes": ["Sites are numbered by element in the order of the structure's list, and are given only where an element's atoms differ by 0.05 e or more.", "A Bader charge is not an oxidation state: in a salt it's usually smaller, and in an alloy it also counts how the atoms share the space.", "Our own script averages the atoms' charges, and gives any maximum of the density on a bond between two like atoms of a non-metal or metalloid to those atoms.", "The values leave out spin–orbit coupling.", "The remaining notes are on the crystal's structure and ground state.", "The gap in r²SCAN is typically 20 to 30% too narrow, by our tests."], "values": {"mean_charges_e": {"Ba": 1.66, "Sn": 2.59, "O": -1.32, "H": 0.58}, "charges_of_unlike_sites_e": {"O1": -1.32, "O2": -1.35, "O3": -1.29, "O4": -1.31, "H1": 0.59, "H2": 0.62, "H3": 0.53, "H4": 0.57}, "mean_basin_volumes_Å3": {"Ba": 24.5, "Sn": 10.0, "O": 16.6, "H": 2.2}}, "structure": {"cell": {"a": 6.2, "b": 11.427, "c": 6.462, "beta": 113.88}, "sites": [["Ba", "4e", 0.2751, 0.131, 0.6078], ["Sn", "2a", 0, 0, 0], ["O", "4e", 0.0056, 0.1666, 0.8725], ["O", "4e", 0.1158, 0.5593, 0.2618], ["O", "4e", 0.3448, 0.0313, 0.2314], ["O", "4e", 0.4218, 0.7285, 0.4592], ["H", "4e", 0.1492, 0.6947, 0.7321], ["H", "4e", 0.2309, 0.6238, 0.3343], ["H", "4e", 0.3448, 0.7425, 0.0522], ["H", "4e", 0.4171, 0.0856, 0.1634]], "relaxed_in": "r²SCAN", "starting_structure": "a guess, made by putting other elements into another crystal's structure, and relaxing or resizing it with learned potentials"}, "ground_state": {"method": "r²SCAN", "program": "our DFT code", "energy_above_hull_meV_per_atom": 0, "magnetic_order": "none"}, "run_times": {"this_property": ["Our DFT code, r²SCAN single point with Bader charges (38 atoms, 96 k-points): 17 s on 16 vCPUs (Intel Xeon)."]}}